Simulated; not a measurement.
{"series": "Adsorption of Hhfac on bixbyite Y₂O₃(111)", "what_changes": "how the surface is ended", "about": "These values are gathered from the members' own records, and the series may have further members that aren't given here. A pair of members is compared in the methods that have both. The methods disagree on it if two put it in opposite orders, each by more than any stated margin, and it's otherwise too close to tell if one is within that margin. Signs are counted likewise. A percentage is null where the mean size is within the margin. Agreement between methods doesn't show that they're right.", "quantities": [{"quantity": "adsorption energy, in eV", "methods_and_checks": ["Plane-wave PAW DFT, with one adsorbate in a periodic slab's cell. A learned potential proposed the poses, r²SCAN+rVV10 relaxed the best, and the other functionals took its lowest structure, which they relaxed again on metals and left as it was elsewhere, so another form may be lower in them. Each value is for the lowest structure found in which the adsorbate stays whole, counted from the clean slab and the free adsorbate, and is negative for binding. A member that reacted in every start, or in effect in its lowest structure, is missing. Reactions weren't searched for and no barrier was calculated, so a member with no remark on a lower product may be only metastable too. Members can also differ in their cell, as each one's coverage shows, and unlike surfaces in their slab's thickness and in how fully they're ended."], "members": [{"member": "bare bixbyite Y₂O₃(111)", "note": "0.5 per nm²; O bonded to the surface's Y at 2.46 Å; the search also met a lower product of a reaction, at -3.97 eV in r²SCAN+rVV10; its class is unchecked against measurements", "r²SCAN+rVV10": -3.23, "rev-vdW-DF2": -2.72, "RPBE-D3": -2.18, "HSE06-D3": -3.21, "ωB97M-V": -3.51}, {"member": "fluorinated bixbyite Y₂O₃(111), with 3.1 bridging F per nm²", "note": "0.5 per nm²; O bonded to the surface's Y at 2.42 Å; the search also met a lower product of a reaction, at -3.03 eV in r²SCAN+rVV10; its class is unchecked against measurements", "r²SCAN+rVV10": -2.64, "rev-vdW-DF2": -2.11, "RPBE-D3": -1.54, "HSE06-D3": -2.59, "ωB97M-V": -2.78}, {"member": "hydroxylated bixbyite Y₂O₃(111), with 3.1 bridging OH per nm²", "note": "0.5 per nm²; O bonded to the surface's Y at 2.43 Å; the search also met a lower product of a reaction, at -3.04 eV in r²SCAN+rVV10; its class is unchecked against measurements", "r²SCAN+rVV10": -2.65, "rev-vdW-DF2": -2.11, "RPBE-D3": -1.61, "HSE06-D3": -2.64, "ωB97M-V": -2.77}], "agreement": {"margin": 0.05, "all methods": {"on_each_member's_sign": {"agree": 3, "disagree": 0}, "on_each_pair's_order": {"agree": 2, "disagree": 0, "too_close_to_tell": 1}}, "rev-vdW-DF2 against r²SCAN+rVV10": {"on_each_member's_sign": {"agree": 3, "disagree": 0}, "on_each_pair's_order": {"agree": 2, "disagree": 0, "too_close_to_tell": 1}, "mean_difference": 0.527, "mean_absolute_difference_as_percent_of_the_mean_size": 18.5, "mean_absolute_difference_in_changes_between_members_as_percent_of_their_mean_size": 5.1}, "RPBE-D3 against r²SCAN+rVV10": {"on_each_member's_sign": {"agree": 3, "disagree": 0}, "on_each_pair's_order": {"agree": 2, "disagree": 0, "too_close_to_tell": 1}, "mean_difference": 1.06, "mean_absolute_difference_as_percent_of_the_mean_size": 37.4, "mean_absolute_difference_in_changes_between_members_as_percent_of_their_mean_size": 10.2}, "HSE06-D3 against r²SCAN+rVV10": {"on_each_member's_sign": {"agree": 3, "disagree": 0}, "on_each_pair's_order": {"agree": 2, "disagree": 0, "too_close_to_tell": 1}, "mean_difference": 0.0267, "mean_absolute_difference_as_percent_of_the_mean_size": 0.9, "mean_absolute_difference_in_changes_between_members_as_percent_of_their_mean_size": 6.8}, "ωB97M-V against r²SCAN+rVV10": {"on_each_member's_sign": {"agree": 3, "disagree": 0}, "on_each_pair's_order": {"agree": 2, "disagree": 0, "too_close_to_tell": 1}, "mean_difference": -0.18, "mean_absolute_difference_as_percent_of_the_mean_size": 6.3, "mean_absolute_difference_in_changes_between_members_as_percent_of_their_mean_size": 27.1}}}]}